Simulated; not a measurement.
{"formula": "BaAl4O7", "space_group": "C2/c", "property": "elastic stiffness", "method": {"name": "r²SCAN, from the stresses under strains of about 1% with the atoms relaxed, at 0 K", "program": "dft", "known_error": "In our tests of r²SCAN on semiconductors and insulators without moments, the bulk modulus was typically 6% from the measured one (167 crystals), and the shear modulus 4%, mostly too high (57)."}, "notes": ["The constants are the independent ones, in Voigt's notation, with x along a and y in the plane of a and b.", "The first three moduli are a polycrystal's, as Hill's means of Reuss's and Voigt's bounds, and they give the sound speeds and the Debye temperature. The hydrostatic bulk modulus is a single crystal's, in the limit of zero pressure. The minimum conductivity is Cahill's estimate of what vibrations alone would carry in the same solid fully disordered, at high temperature, and isn't the crystal's.", "An elastically stable crystal can still have unstable vibrations.", "The remaining notes are on the crystal's structure and ground state.", "The gap in r²SCAN is typically 20 to 30% too narrow, by our tests."], "structure": {"cell": {"a": 13.201, "b": 9.247, "c": 5.614, "beta": 104.46}, "sites": [["Ba", "4e", 0, 0.1977, 0.25], ["Al", "8f", 0.1239, 0.4351, 0.7849], ["Al", "8f", 0.1736, 0.085, 0.7943], ["O", "4e", 0, 0.4934, 0.25], ["O", "8f", 0.1246, 0.0287, 0.0413], ["O", "8f", 0.1336, 0.2582, 0.6976], ["O", "8f", 0.1878, 0.4488, 0.1092]], "relaxed_in": "r²SCAN", "starting_structure": "a guess, made by putting other elements into another crystal's structure, and relaxing or resizing it with learned potentials"}, "values": {"bulk_modulus_GPa": 108, "shear_modulus_GPa": 50.6, "young_modulus_GPa": 131, "poisson_ratio": 0.3, "elastically_stable": true, "elastic_constants_GPa": {"C11": 169, "C12": 73.7, "C13": 65.7, "C22": 196, "C23": 56.5, "C33": 214, "C44": 53.9, "C55": 47.0, "C66": 33.4, "C15": 6.0, "C25": -0.6, "C35": 3.2, "C46": -0.4}, "density_g_per_cm3": 3.58, "hydrostatic_bulk_modulus_GPa": 107, "bulk_modulus_bounds_GPa": [107, 108], "shear_modulus_bounds_GPa": [48.8, 52.4], "universal_anisotropy_index": 0.38, "bulk_over_shear_modulus": 2.13, "young_moduli_along_x_y_z_GPa": [131, 159, 183], "linear_compressibilities_along_x_y_z_per_TPa": [3.55, 2.95, 2.81], "longitudinal_sound_speed_km_per_s": 7.0, "transverse_sound_speed_km_per_s": 3.76, "mean_sound_speed_km_per_s": 4.2, "debye_temperature_K": 521, "minimum_lattice_thermal_conductivity_W_per_m_K": 1.4}, "ground_state": {"method": "r²SCAN", "program": "dft", "energy_above_hull_meV_per_atom": 17, "magnetic_order": "none"}, "run_times": {"this_property": ["r²SCAN relaxation in a fixed cell for the elastic constants, 9 runs (24 atoms, 60 k-points): from 12 s to 22 s (both of those: 5 steps) on 16 vCPUs, summing to 2.2 min."]}}